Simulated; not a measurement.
{"reaction": "Cu(iPr-amd) + SiH3N(CH3)2 → Cu(N(CH3)2) + SiH3N(C(CH3)(NCH(CH3)2))(CH(CH3)2)", "what": "Exchange of ligands in the gas: iPr-amd on Cu changes places with N(CH3)2 on the Si of SiH3N(CH3)2.", "abbreviations": {"iPr-amd": "N,N'-diisopropylacetamidinate, C8H17N2"}, "about": "One reaction of two uncharged molecules in the gas. The first is a precursor for atomic layer or chemical vapour deposition, a fragment of one or the product of its earlier exchanges, and the other a co-reactant, etchant, by-product or radical that it may meet. Such reactions run where doses overlap, and are only analogues of those on a surface. The reaction was listed by rule, so the same pair may react faster in another way, and its molecules may never have been made. Each is taken as a monomer, though some, such as BH3 and many of Al's, dimerise. Formulas show which atoms are joined, and no multiple bonds.", "method": {"program": "PySCF 2.15.1, in Gaussian basis sets with density fitting. Elements beyond Kr have scalar-relativistic core potentials, and lighter ones no relativity.", "search": "The learned potential OrbMol-v2 searched each molecule's shapes, conformers and spins. It sought the path from random guesses with the bonds half made, and by drawing the free molecules together, and followed each saddle down on both sides. Isomers of one complex are taken to interconvert freely.", "structures": "The lowest few forms of each molecule and the lowest path's saddles were relaxed in ωB97X-D3(BJ), in def2-TZVP with def2-SVP on C and H. So were that path's intermediates, and the reactants' complex and the deepest one where the potential binds them by over 34 kJ/mol, in one whole spin. That functional also gave the harmonic vibrations (by finite differences), the dipoles, the Mayer bond orders and the Hirshfeld charges, whose free atoms are spherical, spin-restricted Hartree–Fock ones.", "energies": "Single points on those structures in def2-TZVPD, with no counterpoise correction. ωB97M-V is the main method, and each molecule has the spin that is lowest in it. Open shells are unrestricted, and so is a singlet saddle, pair's complex or molecule with a partly filled d shell, where ωB97X-D3(BJ) finds that lower. Those states were tested for stability only in that functional, from which the others start. The d⁰ molecules of Cr, Ru and Os were tested too, unless a doubt says otherwise, but are taken as open shells only where all four functionals prefer that by 8 kJ/mol or more, since exact exchange favours it. Other singlet molecules are restricted and untested. r²SCAN has no exact exchange, and usually puts barriers too low. Spin–orbit coupling is left out, but for the levels of free O, OH and halogen atoms, which are from separate first-order PBE0 runs in our DFT code.", "thermal_terms": "Ideal gases at 1 bar, of rigid rotors with unscaled harmonic vibrations, each in one conformer. The entropy of modes under about 100 cm⁻¹ is damped by Grimme's formula. All the methods share these terms.", "rates": "Transition-state theory from the free reactants over each saddle, with Eckart's tunnelling. That is in series with their meeting, as hard spheres 5 Å across, and with the products' parting, by detailed balance with such a meeting (or for a single product, with its falling apart at kT/h). They're forward rates, in the limit of high pressure, with any complex in a steady state. An error of 10 kJ/mol changes one eightfold at 300 °C. The shared entropies' error can be tenfold too, and isn't in the spread."}, "known_errors": ["Against measurements on small molecules, ωB97M-V missed three of our five marks. Its reaction enthalpies are off by 7 kJ/mol on average (8%) in 27 cases with no transition metal, which passed, and by 20 (24%) in 14 with one, which missed. Its 16 rates of abstraction are off threefold on average, which passed. Its 12 other rates are off twentyfold, and their changes between like cases by 106%, which missed. The worst are its only two of transition metals: Ti(NMe2)4 with NH3 is ten million times too slow, for no known reason, and Fe(CO)4 with H2, which changes spin, 20,000 times too fast. Its 20 activation energies are off by 7 kJ/mol (42%), which missed. In that order CCSD(T), which lacks that Ti case, is off by 6%, 16%, elevenfold, eightfold and 21%. Four more cases have no calculated rate. Nearly all the rates are of silanes and germanes, and none is of Mo, W, Ru, Rh or Ir, nor of an exchange between centres, a silylation, an addition to an oxo or a transfer of O.", "In 47 random cases with a rate, most of them small, a separate search from other random starts gave one over ten times higher in 1 (2%), by 300,000 times, and over ten times lower in 2.", "DFT refines only the potential's lowest saddle for a stage, unless that fails. "], "molecules": {"Cu(iPr-amd)": {"spin": "singlet", "reacting_bonds": ["Cu–N 2.02 Å, order 0.49; summed over that group's 2 donor atoms, 0.97"], "charges_e": ["Cu +0.36"], "dipole_D": 0.46, "symmetry_number": 2}, "SiH3N(CH3)2": {"spin": "singlet", "reacting_bonds": ["Si–N 1.72 Å, order 1.11"], "charges_e": ["Si +0.34"], "dipole_D": 1.06, "symmetry_number": 1}, "Cu(N(CH3)2)": {"spin": "singlet", "reacting_bonds": ["Cu–N 1.83 Å, order 0.94"], "charges_e": ["Cu +0.36"], "dipole_D": 3.36, "symmetry_number": 1}, "SiH3N(C(CH3)(NCH(CH3)2))(CH(CH3)2)": {"spin": "singlet", "reacting_bonds": ["Si–N 1.77 Å, order 0.92; summed over that group's 2 donor atoms, 1.14"], "charges_e": ["Si +0.31"], "dipole_D": 3.17, "symmetry_number": 1}}, "reaction_enthalpy_at_298_K_kJ_mol": {"ωB97M-V": 84.8, "PW6B95-D3(BJ)": 81.1, "PBE0-D3(BJ)": 78.9, "r²SCAN-D4": 74.6, "range": "10.2 kJ/mol, 13% of their mean size", "signs": "agree"}, "of_which_zero_point_kJ_mol": 1.9, "reaction_entropy_at_298_K_J_mol_K": -2.9, "ωB97M-V_reaction_free_energy_at_1_bar_kJ_mol": {"100 °C": 85.6, "200 °C": 85.6, "300 °C": 85.5, "400 °C": 85.4}, "paths": [{"whole_spin": "singlet", "tries": 116, "path": "The lowest found. A lower one may exist.", "stages": [{"saddle_between": "the reactants' complex and an intermediate with both the old and the new bonds, by descents on the potential, whose saddle is like this one", "imaginary_mode_cm-1": "194i", "enthalpy_over_the_free_reactants_at_298_K_kJ_mol": {"ωB97M-V": -66.1, "PW6B95-D3(BJ)": -67.6, "PBE0-D3(BJ)": -74.7, "r²SCAN-D4": -92.3, "range": "26.2 kJ/mol, 35% of their mean size", "signs": "agree"}, "of_which_zero_point_kJ_mol": 10.9, "entropy_at_298_K_J_mol_K": -218.4, "parting": ["Cu–N 1.87 Å, order 0.72", "Si–N 1.85 Å, order 0.77"], "forming": ["Cu–N 1.95 Å, order 0.56", "Si–N 2.39 Å, order 0.34"], "other_bonds_between_the_two": ["Cu–Si 2.48 Å, order 0.14"], "charge_on_the_first_reactants_atoms_e": 0.12, "structure_Å": "Cu 0.00 0.00 0.00; C -2.57 -2.61 -2.02; H -2.12 -3.42 -2.62; H -3.37 -3.06 -1.42; H -3.03 -1.90 -2.71; C -1.52 -1.97 -1.12; N -0.83 -2.72 -0.29; C -0.94 -4.18 -0.33; H -1.95 -4.49 -0.64; C 0.07 -4.78 -1.32; H -0.09 -4.39 -2.33; H -0.01 -5.88 -1.35; H 1.10 -4.51 -1.01; C -0.72 -4.75 1.07; H -1.43 -4.30 1.79; H -0.87 -5.84 1.08; H 0.30 -4.56 1.43; N -1.31 -0.65 -1.17; C -2.16 0.27 -1.93; H -2.36 -0.13 -2.94; C -3.49 0.52 -1.22; H -4.12 1.23 -1.79; H -3.30 0.95 -0.22; H -4.06 -0.41 -1.08; C -1.40 1.58 -2.13; H -1.98 2.30 -2.73; H -1.18 2.05 -1.16; H -0.44 1.40 -2.65; C 2.71 0.02 1.09; H 3.37 -0.35 1.89; H 2.95 -0.51 0.16; H 2.92 1.09 0.94; N 1.30 -0.19 1.44; C 0.95 0.50 2.68; H 1.10 1.59 2.58; H -0.10 0.31 2.94; H 1.59 0.15 3.52; Si 0.73 -1.95 1.36; H 1.40 -2.70 2.48; H 1.60 -2.35 0.22; H -0.61 -1.70 1.97"}, {"no_barrier": "On the potential the free products can fall together into an intermediate with both the old and the new bonds with no barrier. ωB97X-D3(BJ) single points at 22 places on that approach, from +6 to -216 kJ/mol over those molecules in their lowest spins, show none over 4 kJ/mol, though one between two of them wouldn't show, and that functional and basis tend to bind more than ωB97M-V does."}], "lowest_complexes_found": [{"what": "the reactants' complex", "enthalpy_over_the_free_reactants_at_298_K_kJ_mol": {"ωB97M-V": -115.7, "PW6B95-D3(BJ)": -110.9, "PBE0-D3(BJ)": -119.1, "r²SCAN-D4": -140.7, "range": "29.8 kJ/mol, 25% of their mean size", "signs": "agree"}, "entropy_at_298_K_J_mol_K": -187.7, "parting": ["Cu–N 1.89 Å, order 0.72; summed over that group's 2 donor atoms, 0.83", "Si–N 1.77 Å, order 0.90"], "forming": ["Cu–N 1.96 Å, order 0.47", "Si–N 4.07 Å, order 0.00"], "charge_on_the_first_reactants_atoms_e": -0.14}, {"what": "an intermediate with both the old and the new bonds", "enthalpy_over_the_free_reactants_at_298_K_kJ_mol": {"ωB97M-V": -94.0, "PW6B95-D3(BJ)": -101.2, "PBE0-D3(BJ)": -107.2, "r²SCAN-D4": -121.9, "range": "27.9 kJ/mol, 26% of their mean size", "signs": "agree"}, "entropy_at_298_K_J_mol_K": -217.2, "parting": ["Cu–N 1.91 Å, order 0.63", "Si–N 1.94 Å, order 0.63"], "forming": ["Cu–N 1.97 Å, order 0.59", "Si–N 1.93 Å, order 0.66"], "other_bonds_between_the_two": ["Cu–Si 2.35 Å, order 0.19"], "charge_on_the_first_reactants_atoms_e": 0.3}]}], "rates": {"°C": [100, 200, 300, 400], "log10_rate_constant_cm3_per_molecule_and_s": {"ωB97M-V": [-21.6, -19.0, -17.3, -16.1], "PW6B95-D3(BJ)": [-21.0, -18.6, -16.9, -15.8], "PBE0-D3(BJ)": [-20.7, -18.3, -16.7, -15.6], "r²SCAN-D4": [-20.1, -17.8, -16.3, -15.3], "range": [1.5, 1.2, 1.0, 0.8]}, "ωB97M-V_log10_chance_per_collision": [-12.0, -9.5, -7.8, -6.7], "ωB97M-V_limited_at_300_°C_by": "the products' parting, so this is only a ceiling, and the need to line up can make the real rate far lower", "ωB97M-V_tunnelling_factor_at_the_highest_saddle": [1.0, 1.0, 1.0, 1.0]}, "doubts": ["Some of these results are doubtful; see the notes after them."], "notes_on_the_results": {"doubts": ["Its highest saddle lies below the free reactants in electronic energy, where transition-state theory overstates the rate. No barrier was sought on the way into the complex before it."]}, "run_times": ["search over shapes, conformers and spins, with the learned potential OrbMol-v2, 2 runs (28 to 31 atoms): 116 to 268 s each on 16 vCPUs (AMD EPYC).", "ωB97X-D3(BJ) relaxations and vibrations, and single points in four functionals, in PySCF, 2 runs (28 to 31 atoms): 2,289 to 2,602 s each on 16 vCPUs (AMD EPYC).", "search over shapes, conformers and spins, with the learned potential OrbMol-v2, 2 runs (10 to 13 atoms): 20 to 23 s each on 4 vCPUs (AMD EPYC).", "ωB97X-D3(BJ) relaxations and vibrations, and single points in four functionals, in PySCF (13 atoms): 245 s on 4 vCPUs (AMD EPYC).", "ωB97X-D3(BJ) relaxations and vibrations, and single points in four functionals, in PySCF (10 atoms): 238 s on 8 vCPUs (AMD EPYC).", "search for a reaction's path, with the learned potential OrbMol-v2 (41 atoms): 2,036 s on 16 vCPUs (AMD EPYC).", "ωB97X-D3(BJ) saddle search and vibrations, and single points in four functionals, in PySCF (41 atoms): 6,284 s on 32 vCPUs (AMD EPYC).", "ωB97X-D3(BJ) single points along a path, in PySCF (41 atoms): 1,956 s on 32 vCPUs (AMD EPYC).", "ωB97X-D3(BJ) relaxation of a complex, its vibrations, and single points in four functionals, in PySCF, 2 runs (41 atoms): 6,319 to 7,413 s each on 32 vCPUs (AMD EPYC)."]}